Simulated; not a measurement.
{"formula": "ZnSb2F12", "space_group": "P-1", "property": "surface energy and band edges", "of": {"face": "(0 1 6)", "termination": "2 F (out of ZnSb2F12), with SbF4 (out of ZnSb2F12) at 1.38 Å, ZnSbF8 (out of ZnSb2F12) at 2.79 Å, ZnSb2F10 (out of ZnSb2F12) at 4.20 Å and ZnSb2F12 at 5.61 Å beneath it as cut"}, "method": {"name": "r²SCAN+rVV10 on a slab", "program": "dft"}, "notes": ["The cut isn't flat, but goes round some atoms.", "The cut breaks 1.5 Zn–F (2.02 Å) bonds per nm², for the two new faces together.", "The slab is bare and stoichiometric. A learned potential (PET-OMat) chose its cut and starting positions, from which r²SCAN+rVV10 relaxed it, with its middle held.", "The values leave out spin–orbit coupling.", "The remaining notes are on the crystal's structure and ground state.", "The gap of a halide in r²SCAN+rVV10 is typically 25 to 35% too narrow, by our tests."], "caution": "Some of these results are doubtful; see the notes after them.", "structure": {"cell": {"a": 4.925, "b": 5.368, "c": 8.499, "alpha": 74.48, "beta": 89.79, "gamma": 62.98}, "sites": [["Zn", "1a", 0, 0, 0], ["Sb", "2i", 0.2621, 0.5117, 0.7331], ["F", "2i", -0.0002, 0.7324, 0.8714], ["F", "2i", 0.036, 0.2588, 0.4489], ["F", "2i", 0.068, 0.2632, 0.8011], ["F", "2i", 0.4539, 0.7454, 0.7134], ["F", "2i", 0.4595, 0.7435, 0.061], ["F", "2i", 0.4606, 0.7447, 0.3698]], "relaxed_in": "r²SCAN+rVV10", "starting_structure": "a guess, made by putting other elements into another crystal's structure, and relaxing or resizing it with learned potentials", "slab": {"atoms": 180, "thickness_A": 17.0, "surface_cell": {"a": 4.92, "b": 27.39, "gamma": 90.4}}}, "values": {"surface_energy_J_per_m2": null, "ionisation_energy_eV": null, "electron_affinity_eV": null}, "ground_state": {"method": "r²SCAN+rVV10", "program": "dft", "energy_above_hull_meV_per_atom": 0, "magnetic_order": "none"}, "notes_on_the_results": {"notes": ["More than 3.5 Å below the face, neighbouring atoms move 0.6 Å against each other as the slab relaxes, so it may no longer be a piece of this crystal. So its figures are unreliable, and none is given as a value."], "on_the_method": {"known_error": "None applies, since it gives no value."}}, "run_times": {"this_property": ["The learned potential PET-OMat, first guess at the structure, which DFT may not use (15 atoms): 10 s on 4 vCPUs (AMD EPYC).", "The learned potential PET-OMat, screening and relaxations of candidate slabs, 3 runs (at most 128 atoms): from 2.6 min (1 face) to 7.1 min (13 faces) on 16 vCPUs, summing to 14 min.", "r²SCAN+rVV10 relaxation in a fixed cell, 8 runs (cell with vacuum): from 14 s (30 atoms, 12 k-points, 4 steps) to 5.4 min (180 atoms, 4 k-points, 8 steps) on 16 vCPUs, summing to 13 min.", "r²SCAN+rVV10 single point, 13 runs: from 6 s (15 atoms, 90 k-points) to 2.4 min (180 atoms, 5 k-points, cell with vacuum) on 16 vCPUs (Intel Xeon), summing to 8.4 min.", "r²SCAN+rVV10 single point (15 atoms, 60 k-points): 26 s on 4 vCPUs (Intel Xeon).", "r²SCAN+rVV10 single point with band energies, 4 runs (cell with vacuum): from 48 s (45 atoms, 20 k-points, bands at 38 k-points) to 7.5 min (180 atoms, 5 k-points, bands at 14 k-points) on 16 vCPUs (Intel Xeon), summing to 11 min.", "r²SCAN+rVV10 single point with band energies, 2 runs (15 atoms, bands at 1 k-point): 18 s (32 k-points) and 20 s (48 k-points) on 4 vCPUs (Intel Xeon).", "HSE06 single point with band energies (15 atoms, 32 k-points, bands at 1 k-point): 14 s on 16 vCPUs (AMD EPYC).", "HSE06 single point, 3 runs (cell with vacuum): from 73 s to 1.8 min (both of those: 45 atoms, 6 k-points) on 16 vCPUs (Intel Xeon), summing to 4.3 min.", "Together these used 14 vCPU-hours.", "These runs were for 4 cuts of its faces together."]}}